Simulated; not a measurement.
{"formula": "CaAu2Al4Si", "space_group": "P4/nmm", "property": "orbital make-up of the electronic states", "method": {"name": "r²SCAN, with Löwdin's projections of the states", "program": "our DFT code", "known_error": "In our tests on 61 crystals, our DFT code and VASP agreed within 0.05 eV on a centre and 1 point on a share nine times in ten, but another choice of orbitals often changes a share by 10 to 60% of itself, and typically moves a centre by 0.1 eV, or by 0.3 for an early metal's d and 0.7 for a metal's p."}, "notes": ["Our DFT code projects the states on free atoms' orbitals, made orthogonal by Löwdin's method, and our own script averages over energy, so counts and shares are approximate.", "A shell's centre is the mean energy of the middle 80% of its filled states, over all its element's atoms, and its marks are the means around their 10% and 90% points. Its count includes its share of the bonds, so a formally empty shell has one too.", "Energies are from the Fermi level, and states are counted down to −12 eV, or −17 for Al 3p and Si 3p. A shell may have gaps between its marks, so its centre is a mean and needn't be a level. Weight in a distant band can pull a mark far out, and the centre too.", "Densities of states are of both spins, and are converged to about 5%, except beside narrow peaks and in dips. Those at the Fermi level are averaged over about 0.1 eV, so beside a steep edge they take in its tail.", "The rest of the states lies in shells that aren't named, such as most elements' outer s, or in no orbital, as between the atoms. Most metals' empty p shells aren't projected on, so their neighbours' counts and shares take in part of that weight.", "The empty d shell of Ca is projected on for the shares, and not for the counts.", "The d shell of Ca is wide enough to take in part of the neighbours' states, so its weight at the Fermi level can be too high.", "These states are calculated without spin–orbit coupling, which would split Au 5d."], "values": {"filled_shells": {"Au 5d": {"electrons_per_atom": 9.5, "centre_eV": -6.19, "lower_mark_eV": -7.3, "upper_mark_eV": -4.8}, "Al 3p": {"electrons_per_atom": 2.3, "centre_eV": -3.95, "lower_mark_eV": -8.6, "upper_mark_eV": -0.7}, "Si 3p": {"electrons_per_atom": 3.4, "centre_eV": -3.37, "lower_mark_eV": -6.8, "upper_mark_eV": -1.1}}, "states_at_the_fermi_level_per_eV_per_atom": 0.23, "mean_states_per_eV_per_atom_in_ranges_from_the_fermi_level": {"−1.5 to 0 eV": 0.33, "−0.3 to 0 eV": 0.25, "0 to 0.3 eV": 0.22, "0 to 1.5 eV": 0.19}, "shares_at_the_fermi_level_percent": {"Al 3p": 49, "Ca 3d": 12, "Si 3p": 12, "Au 5d": 4, "the rest": 23}, "states_at_the_fermi_level_per_eV_per_atom_of_its_element": {"Ca 3d": 0.23, "Au 5d": 0.037, "Al 3p": 0.22, "Si 3p": 0.22}}, "structure": {"origin_choice": 2, "cell": {"a": 5.989, "c": 8.385}, "sites": [["Ca", "2a", 0.75, 0.25, 0], ["Au", "2b", 0.75, 0.25, 0.5], ["Au", "2c", 0.25, 0.25, 0.1459], ["Al", "8j", 0.0012, 0.0012, 0.3215], ["Si", "2c", 0.25, 0.25, 0.8539]], "relaxed_in": "r²SCAN", "starting_structure": "a guess, made by putting other elements into another crystal's structure, and relaxing or resizing it with learned potentials"}, "ground_state": {"method": "r²SCAN", "program": "our DFT code", "energy_above_hull_meV_per_atom": 0, "magnetic_order": "none"}, "notes_on_the_results": {"notes": ["Within 1.5 eV of the Fermi level the density of states, per eV and atom and averaged over about 0.1 eV, is highest (0.44) at −1.30 eV. Within 1.5 eV of the Fermi level it is lowest (0.12) at +1.05 eV."]}, "run_times": {"this_property": ["Our DFT code, r²SCAN single point with density of states, 2 runs (16 atoms, 180 k-points, 968-point k-mesh for the density of states): 19 to 24 s each on 16 vCPUs (AMD EPYC).", "Of these, the runs added for the analysis of the shells (methods run: r²SCAN) used 5.1 vCPU-minutes.", "Of these, the runs added for the analysis of the Fermi level (methods run: r²SCAN) used 6.4 vCPU-minutes.", "A calculation may also rest on runs that weren't added for it."]}}